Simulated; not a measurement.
{"formula": "Ba2ZrH8", "space_group": "Pnma", "property": "effective masses", "method": {"name": "r²SCAN without spin–orbit coupling or phonons, as the bare bands' conductivity masses, averaged over each edge's carriers at 300 K", "program": "The DFT code and BoltzTraP2 26.3.1", "known_error": "In our tests against HSE06 with spin–orbit coupling, r²SCAN's mean masses were 8% off for the electrons of 12 semiconductors and 13% off for the holes of nine, which were mostly too light."}, "notes": ["A carrier's mass is the harmonic mean over directions.", "The distance to the next band is the least at one k-point, among the states within 0.1 eV of the edge.", "Spin–orbit coupling splits a degenerate valence top, and can make the holes' density-of-states mass lighter.", "Values are capped at 50 mₑ. A heavier mass is only rough, and the interpolation's noise can make it far too light.", "Coordinates of k are in the reciprocal axes of the conventional cell.", "The remaining notes are on the crystal's structure and ground state.", "The gap in r²SCAN is typically 20 to 30% too narrow, by our tests."], "values": {"electron_mass_mₑ": 2.5, "electron_masses_by_direction_mₑ": {"along c": 1.9, "along b": 2.4, "along a": 4.5}, "electron_density_of_states_mass_mₑ": 3.3, "effective_density_of_conduction_states_at_300_K_per_cm3": 1.5e+20, "conduction_bottom_at": "near k = (0.37, 0, 0)", "distance_to_the_next_conduction_band_eV": 0.0, "hole_mass_mₑ": 2.5, "hole_masses_by_direction_mₑ": {"along b": 1.3, "along a": 2.2, "along c": "over 50"}, "hole_density_of_states_mass_mₑ": 5.2, "effective_density_of_valence_states_at_300_K_per_cm3": 3e+20, "valence_top_at": "zone-boundary point k = (0, 0.5, 0.5)", "distance_to_the_next_valence_band_eV": 0.0}, "structure": {"cell": {"a": 9.125, "b": 5.689, "c": 11.582}, "sites": [["Ba", "4c", 0.0584, 0.25, 0.1702], ["Ba", "4c", 0.1466, 0.25, 0.5523], ["Zr", "4c", 0.2545, 0.25, 0.8566], ["H", "4c", 0.3365, 0.25, 0.0167], ["H", "4c", 0.3772, 0.25, 0.708], ["H", "8d", 0.0864, 0.513, 0.3696], ["H", "8d", 0.1409, 0.0225, 0.9544], ["H", "8d", 0.1854, 0.5004, 0.7493]], "relaxed_in": "r²SCAN", "starting_structure": "a guess, made by putting other elements into another crystal's structure, and relaxing or resizing it with learned potentials"}, "ground_state": {"method": "r²SCAN", "program": "dft", "energy_above_hull_meV_per_atom": 0, "magnetic_order": "none"}, "notes_on_the_results": {"notes": ["Holes, whose edge lies at the zone-boundary point k = (0, 0.5, 0.5): 1.34 mₑ along b, 2.24 along a and 150 along c, with a harmonic mean of 2.50. Their density-of-states mass, with all bands and valleys, is 5.19 mₑ. Two bands meet at the edge, to within 5 meV."]}, "run_times": {"this_property": ["r²SCAN single point with band energies, 5 runs (44 atoms, 16 k-points): from 26 s (bands at 162 k-points) to 81 s (bands at 320 k-points) on 16 vCPUs, summing to 3.8 min.", "r²SCAN single point with band energies (44 atoms, 16 k-points, bands at 2 k-points): 24 s on 4 vCPUs (Intel Xeon).", "BoltzTraP2, band interpolation and Boltzmann transport (44 atoms, 12 bands, 401 irreducible k-points): 4 s on 4 vCPUs (AMD EPYC).", "Together these used 63 vCPU-minutes."]}}